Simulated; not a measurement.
{"series": "Adsorption of the methylchlorosilanes on hydroxylated α-Al₂O₃(0001), with 15.3 bridging OH per nm²", "what_changes": "the number of Cl", "about": "These values are gathered from the members' own records, and the series may have further members that aren't given here. A pair of members is compared in the methods that have both. The methods disagree on it if two put it in opposite orders, each by more than any stated margin, and it's otherwise too close to tell if one is within that margin. Signs are counted likewise. A percentage is null where the mean size is within the margin. Agreement between methods doesn't show that they're right.", "quantities": [{"quantity": "adsorption energy, in eV", "methods_and_checks": ["Plane-wave PAW DFT, with one adsorbate in a periodic slab's cell. A learned potential proposed the poses, r²SCAN+rVV10 relaxed the best, and the other functionals took its lowest structure, which they relaxed again on metals and left as it was elsewhere, so another form may be lower in them. Each value is for the lowest structure found in which the adsorbate stays whole, counted from the clean slab and the free adsorbate, and is negative for binding. A member that reacted in every start, or in effect in its lowest structure, is missing. Reactions weren't searched for and no barrier was calculated, so a member with no remark on a lower product may be only metastable too. Members can also differ in their cell, as each one's coverage shows, and unlike surfaces in their slab's thickness and in how fully they're ended."], "members": [{"member": "SiMe4", "note": "0.7 per nm²; no bond to the surface; its class is unchecked against measurements", "r²SCAN+rVV10": -0.44, "rev-vdW-DF2": -0.39, "RPBE-D3": -0.5, "HSE06-D3": -0.55, "ωB97M-V": -0.47}, {"member": "SiMe3Cl", "note": "0.7 per nm²; hydrogen-bonded; its class is unchecked against measurements", "r²SCAN+rVV10": -0.54, "rev-vdW-DF2": -0.49, "RPBE-D3": -0.59, "HSE06-D3": -0.64, "ωB97M-V": -0.57}, {"member": "SiMe2Cl2", "note": "0.7 per nm²; hydrogen-bonded; its class is unchecked against measurements", "r²SCAN+rVV10": -0.54, "rev-vdW-DF2": -0.49, "RPBE-D3": -0.6, "HSE06-D3": -0.66, "ωB97M-V": -0.57}, {"member": "SiMeCl3", "note": "0.7 per nm²; hydrogen-bonded; its class is unchecked against measurements", "r²SCAN+rVV10": -0.53, "rev-vdW-DF2": -0.48, "RPBE-D3": -0.59, "HSE06-D3": -0.65, "ωB97M-V": -0.57}, {"member": "SiCl4", "note": "0.7 per nm²; hydrogen-bonded; its class is unchecked against measurements", "r²SCAN+rVV10": -0.45, "rev-vdW-DF2": -0.4, "RPBE-D3": -0.48, "HSE06-D3": -0.58, "ωB97M-V": -0.49}], "agreement": {"margin": 0.05, "all methods": {"on_each_member's_sign": {"agree": 5, "disagree": 0}, "on_each_pair's_order": {"agree": 6, "disagree": 0, "too_close_to_tell": 4}}, "rev-vdW-DF2 against r²SCAN+rVV10": {"on_each_member's_sign": {"agree": 5, "disagree": 0}, "on_each_pair's_order": {"agree": 6, "disagree": 0, "too_close_to_tell": 4}, "mean_difference": 0.05, "mean_absolute_difference_as_percent_of_the_mean_size": 10.0, "mean_absolute_difference_in_changes_between_members_as_percent_of_their_mean_size": 0.0}, "RPBE-D3 against r²SCAN+rVV10": {"on_each_member's_sign": {"agree": 5, "disagree": 0}, "on_each_pair's_order": {"agree": 6, "disagree": 0, "too_close_to_tell": 4}, "mean_difference": -0.052, "mean_absolute_difference_as_percent_of_the_mean_size": 10.4, "mean_absolute_difference_in_changes_between_members_as_percent_of_their_mean_size": 24.1}, "HSE06-D3 against r²SCAN+rVV10": {"on_each_member's_sign": {"agree": 5, "disagree": 0}, "on_each_pair's_order": {"agree": 6, "disagree": 0, "too_close_to_tell": 4}, "mean_difference": -0.116, "mean_absolute_difference_as_percent_of_the_mean_size": 23.2, "mean_absolute_difference_in_changes_between_members_as_percent_of_their_mean_size": 24.1}, "ωB97M-V against r²SCAN+rVV10": {"on_each_member's_sign": {"agree": 5, "disagree": 0}, "on_each_pair's_order": {"agree": 6, "disagree": 0, "too_close_to_tell": 4}, "mean_difference": -0.034, "mean_absolute_difference_as_percent_of_the_mean_size": 6.8, "mean_absolute_difference_in_changes_between_members_as_percent_of_their_mean_size": 10.3}}}]}